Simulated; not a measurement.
{"series": "Adsorption of compounds of Ti on a free sheet of graphene", "what_changes": "the ligands", "about": "These values are gathered from the members' own records, and the series may have further members that aren't given here. A pair of members is compared in the methods that have both. The methods disagree on it if two put it in opposite orders, each by more than any stated margin, and it's otherwise too close to tell if one is within that margin. Signs are counted likewise. A percentage is null where the mean size is within the margin. Agreement between methods doesn't show that they're right.", "quantities": [{"quantity": "adsorption energy, in eV", "methods_and_checks": ["Plane-wave PAW DFT, with one adsorbate in a periodic slab's cell. A learned potential proposed the poses, r²SCAN+rVV10 relaxed the best, and the other functionals took its lowest structure, which they relaxed again on metals and left as it was elsewhere, so another form may be lower in them. Each value is for the lowest structure found in which the adsorbate stays whole, counted from the clean slab and the free adsorbate, and is negative for binding. A member that reacted in every start, or in effect in its lowest structure, is missing. Reactions weren't searched for and no barrier was calculated, so a member with no remark on a lower product may be only metastable too. Members can also differ in their cell, as each one's coverage shows, and unlike surfaces in their slab's thickness and in how fully they're ended."], "members": [{"member": "TiCl4", "note": "0.8 per nm²; no bond to the surface; its class is unchecked against measurements", "r²SCAN+rVV10": -0.4, "rev-vdW-DF2": -0.39, "RPBE-D3": -0.41}, {"member": "Ti(NMe2)4", "note": "0.8 per nm²; no bond to the surface; its class is unchecked against measurements", "r²SCAN+rVV10": -0.66, "rev-vdW-DF2": -0.62, "RPBE-D3": -0.66}, {"member": "Ti(OiPr)4", "note": "0.7 per nm²; no bond to the surface; its class is unchecked against measurements", "r²SCAN+rVV10": -0.91, "rev-vdW-DF2": -0.87, "RPBE-D3": -0.89}], "agreement": {"margin": 0.05, "all methods": {"on_each_member's_sign": {"agree": 3, "disagree": 0}, "on_each_pair's_order": {"agree": 3, "disagree": 0}}, "rev-vdW-DF2 against r²SCAN+rVV10": {"on_each_member's_sign": {"agree": 3, "disagree": 0}, "on_each_pair's_order": {"agree": 3, "disagree": 0}, "mean_difference": 0.03, "mean_absolute_difference_as_percent_of_the_mean_size": 4.6, "mean_absolute_difference_in_changes_between_members_as_percent_of_their_mean_size": 5.9}, "RPBE-D3 against r²SCAN+rVV10": {"on_each_member's_sign": {"agree": 3, "disagree": 0}, "on_each_pair's_order": {"agree": 3, "disagree": 0}, "mean_difference": 0.00333, "mean_absolute_difference_as_percent_of_the_mean_size": 1.5, "mean_absolute_difference_in_changes_between_members_as_percent_of_their_mean_size": 5.9}}}]}